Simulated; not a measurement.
{"reaction": "Ir(acac)(cod) + Al(C2H5)3 → Ir(C2H5)(cod) + Al(C2H5)2(acac)", "what": "Exchange of ligands in the gas: acac on Ir changes places with C2H5 on the Al of Al(C2H5)3.", "abbreviations": {"acac": "acetylacetonate, C5H7O2", "cod": "1,5-cyclooctadiene, C8H12"}, "about": "One reaction of two uncharged molecules in the gas. The first is a precursor for atomic layer or chemical vapour deposition, a fragment of one or the product of its earlier exchanges, and the other a co-reactant, etchant, by-product or radical that it may meet. Such reactions run where doses overlap, and are only analogues of those on a surface. The reaction was listed by rule, so the same pair may react faster in another way, and its molecules may never have been made. Each is taken as a monomer, though some, such as BH3 and many of Al's, dimerise. Formulas show which atoms are joined, and no multiple bonds.", "method": {"program": "PySCF 2.15.1, in Gaussian basis sets with density fitting. Elements beyond Kr have scalar-relativistic core potentials, and lighter ones no relativity.", "search": "The learned potential OrbMol-v2 searched each molecule's shapes, conformers and spins. It sought the path from random guesses with the bonds half made, and by drawing the free molecules together, and followed each saddle down on both sides. Isomers of one complex are taken to interconvert freely.", "structures": "The lowest few forms of each molecule and the lowest path's saddles were relaxed in ωB97X-D3(BJ), in def2-TZVP with def2-SVP on C and H. So were that path's intermediates, and the reactants' complex and the deepest one where the potential binds them by over 34 kJ/mol, in one whole spin. That functional also gave the harmonic vibrations (by finite differences), the dipoles, the Mayer bond orders and the Hirshfeld charges, whose free atoms are spherical, spin-restricted Hartree–Fock ones.", "energies": "Single points on those structures in def2-TZVPD, with no counterpoise correction. ωB97M-V is the main method, and each molecule has the spin that is lowest in it. Open shells are unrestricted, and so is a singlet saddle, pair's complex or molecule with a partly filled d shell, where ωB97X-D3(BJ) finds that lower. Those states were tested for stability only in that functional, from which the others start. The d⁰ molecules of Cr, Ru and Os were tested too, unless a doubt says otherwise, but are taken as open shells only where all four functionals prefer that by 8 kJ/mol or more, since exact exchange favours it. Other singlet molecules are restricted and untested. r²SCAN has no exact exchange, and usually puts barriers too low. Spin–orbit coupling is left out, but for the levels of free O, OH and halogen atoms, which are from separate first-order PBE0 runs in our DFT code.", "thermal_terms": "Ideal gases at 1 bar, of rigid rotors with unscaled harmonic vibrations, each in one conformer. The entropy of modes under about 100 cm⁻¹ is damped by Grimme's formula. All the methods share these terms."}, "known_errors": ["Against measurements on small molecules, ωB97M-V missed three of our five marks. Its reaction enthalpies are off by 7 kJ/mol on average (8%) in 27 cases with no transition metal, which passed, and by 20 (24%) in 14 with one, which missed. Its 16 rates of abstraction are off threefold on average, which passed. Its 12 other rates are off twentyfold, and their changes between like cases by 106%, which missed. The worst are its only two of transition metals: Ti(NMe2)4 with NH3 is ten million times too slow, for no known reason, and Fe(CO)4 with H2, which changes spin, 20,000 times too fast. Its 20 activation energies are off by 7 kJ/mol (42%), which missed. In that order CCSD(T), which lacks that Ti case, is off by 6%, 16%, elevenfold, eightfold and 21%. Four more cases have no calculated rate. Nearly all the rates are of silanes and germanes, and none is of Mo, W, Ru, Rh or Ir, nor of an exchange between centres, a silylation, an addition to an oxo or a transfer of O.", "In 47 random cases with a rate, most of them small, a separate search from other random starts gave one over ten times higher in 1 (2%), by 300,000 times, and over ten times lower in 2.", "DFT refines only the potential's lowest saddle for a stage, unless that fails. "], "molecules": {"Ir(acac)(cod)": {"spin": "singlet", "reacting_bonds": ["Ir–O 2.06 Å, order 0.44; summed over that group's 2 donor atoms, 0.87"], "charges_e": ["Ir +0.20"], "dipole_D": 1.87, "symmetry_number": 2}, "Al(C2H5)3": {"spin": "singlet", "reacting_bonds": ["Al–C 1.96 Å, order 1.03"], "charges_e": ["Al +0.57"], "dipole_D": 0.0, "symmetry_number": 3}, "Ir(C2H5)(cod)": {"spin": "singlet", "reacting_bonds": ["Ir–C 2.07 Å, order 0.83"], "charges_e": ["Ir +0.11"], "dipole_D": 0.8, "symmetry_number": 1}, "Al(C2H5)2(acac)": {"spin": "singlet", "reacting_bonds": ["Al–O 1.85 Å, order 0.67; summed over that group's 2 donor atoms, 1.35"], "charges_e": ["Al +0.49"], "dipole_D": 4.34, "symmetry_number": 2}}, "reaction_enthalpy_at_298_K_kJ_mol": {"ωB97M-V": -79.4, "PW6B95-D3(BJ)": -85.6, "PBE0-D3(BJ)": -81.9, "r²SCAN-D4": -83.9, "range": "6.2 kJ/mol, 7% of their mean size", "signs": "agree"}, "of_which_zero_point_kJ_mol": -2.4, "reaction_entropy_at_298_K_J_mol_K": -4.9, "ωB97M-V_reaction_free_energy_at_1_bar_kJ_mol": {"100 °C": -78.0, "200 °C": -78.2, "300 °C": -78.5, "400 °C": -78.8}, "paths": [{"whole_spin": "singlet", "tries": 444, "path": "The lowest found, which DFT didn't confirm whole, so it has no rate. A lower one may exist.", "stages": [{"no_saddle_in_DFT": "The potential has one between the reactants' complex and an intermediate with both the old and the new bonds. Its run crashed, or ran out of time or memory."}, {"saddle_between": "an intermediate with both the old and the new bonds and the products' complex, by descents on the potential, whose saddle is like this one", "imaginary_mode_cm-1": "57i", "enthalpy_over_the_free_reactants_at_298_K_kJ_mol": {"ωB97M-V": -107.0, "PW6B95-D3(BJ)": -114.6, "PBE0-D3(BJ)": -103.7, "r²SCAN-D4": -107.6, "range": "10.9 kJ/mol, 10% of their mean size", "signs": "agree"}, "of_which_zero_point_kJ_mol": 9.0, "entropy_at_298_K_J_mol_K": -225.6, "parting": ["Ir–O 2.09 Å, order 0.28", "Al–C 2.56 Å, order 0.29"], "forming": ["Ir–C 2.11 Å, order 0.73", "Al–O 1.89 Å, order 0.62; summed over that group's 2 donor atoms, 0.85"], "other_bonds_between_the_two": ["Ir–Al 2.59 Å, order 0.33"], "charge_on_the_first_reactants_atoms_e": 0.2, "structure_Å": "Ir 0.00 0.00 0.00; C -2.99 -1.22 4.25; H -3.80 -1.49 3.55; H -2.73 -2.09 4.87; H -3.38 -0.41 4.89; C -1.82 -0.69 3.46; O -2.09 0.25 2.66; C -0.54 -1.25 3.65; H -0.43 -2.02 4.41; C 0.59 -0.87 2.93; C 1.93 -1.48 3.21; H 2.59 -0.69 3.60; H 1.88 -2.30 3.94; H 2.37 -1.84 2.27; O 0.58 0.04 2.01; C 0.17 -2.14 -0.22; H 0.84 -2.53 0.56; C -1.15 -1.86 0.15; H -1.40 -2.00 1.20; C -2.33 -1.89 -0.82; H -2.12 -2.61 -1.63; H -3.21 -2.29 -0.29; C -2.64 -0.50 -1.37; H -3.33 0.01 -0.69; H -3.15 -0.57 -2.35; C -1.41 0.38 -1.49; H -1.63 1.45 -1.53; C -0.17 -0.04 -2.07; H 0.44 0.76 -2.51; C 0.06 -1.42 -2.67; H -0.88 -1.81 -3.09; H 0.75 -1.34 -3.52; C 0.64 -2.41 -1.64; H 1.74 -2.33 -1.65; H 0.41 -3.46 -1.94; Al -1.07 1.56 1.76; C -2.54 2.54 0.87; H -3.18 1.86 0.27; H -2.13 3.27 0.15; C -3.41 3.27 1.90; H -2.82 3.98 2.50; H -3.86 2.56 2.62; H -4.24 3.84 1.45; C 0.65 2.01 -0.08; H 0.25 2.51 -0.98; H 0.46 2.74 0.73; C 2.17 1.85 -0.17; H 2.68 2.82 -0.34; H 2.47 1.18 -0.99; H 2.58 1.43 0.76; C -0.20 2.65 3.18; H -0.33 3.71 2.91; H 0.89 2.48 3.19; C -0.76 2.42 4.60; H -0.33 3.10 5.35; H -0.57 1.39 4.95; H -1.86 2.57 4.63"}], "lowest_complexes_found": [{"what": "the products' complex", "enthalpy_over_the_free_reactants_at_298_K_kJ_mol": {"ωB97M-V": -214.7, "PW6B95-D3(BJ)": -216.6, "PBE0-D3(BJ)": -208.1, "r²SCAN-D4": -209.9, "range": "8.5 kJ/mol, 4% of their mean size", "signs": "agree"}, "entropy_at_298_K_J_mol_K": -222.9, "parting": ["Ir–O 3.42 Å, order 0.00", "Al–C 2.59 Å, order 0.18"], "forming": ["Ir–C 2.12 Å, order 0.85", "Al–O 1.87 Å, order 0.70; summed over that group's 2 donor atoms, 1.41"], "other_bonds_between_the_two": ["Ir–Al 2.39 Å, order 0.66", "Ir–C 2.11 Å, order 0.76"], "charge_on_the_first_reactants_atoms_e": 0.04}, {"what": "the reactants' complex", "enthalpy_over_the_free_reactants_at_298_K_kJ_mol": {"ωB97M-V": -70.9, "PW6B95-D3(BJ)": -67.7, "PBE0-D3(BJ)": -61.6, "r²SCAN-D4": -61.0, "range": "9.9 kJ/mol, 15% of their mean size", "signs": "agree"}, "entropy_at_298_K_J_mol_K": -199.6, "parting": ["Ir–O 2.10 Å, order 0.36; summed over that group's 2 donor atoms, 0.61", "Al–C 1.99 Å, order 0.97"], "forming": ["Ir–C 3.22 Å, order 0.12", "Al–O 1.99 Å, order 0.41"], "charge_on_the_first_reactants_atoms_e": 0.34}]}], "run_times": ["search over shapes, conformers and spins, with the learned potential OrbMol-v2, 3 runs (28 to 35 atoms): 95 to 264 s each on 16 vCPUs (AMD EPYC).", "ωB97X-D3(BJ) relaxations and vibrations, and single points in four functionals, in PySCF, 2 runs (29 to 35 atoms): 1,749 to 6,619 s each on 16 vCPUs (AMD EPYC).", "search over shapes, conformers and spins, with the learned potential OrbMol-v2 (22 atoms): 98 s on 4 vCPUs (AMD EPYC).", "ωB97X-D3(BJ) relaxations and vibrations, and single points in four functionals, in PySCF, 2 runs (22 to 28 atoms): 856 to 3,914 s each on 8 vCPUs (AMD EPYC).", "search for a reaction's path, with the learned potential OrbMol-v2 (57 atoms): 9,500 s on 16 vCPUs (AMD EPYC).", "a saddle search in PySCF, with no result as it passed its time limit: 60,004 s on 32 vCPUs (AMD EPYC).", "a saddle search in PySCF, with no result as it passed its time limit: 60,004 s on 60 vCPUs (Intel Xeon).", "ωB97X-D3(BJ) saddle search and vibrations, and single points in four functionals, in PySCF (57 atoms): 38,766 s on 32 vCPUs (AMD EPYC).", "ωB97X-D3(BJ) relaxation of a complex, its vibrations, and single points in four functionals, in PySCF, 3 runs (57 atoms): 32,480 to 35,839 s each on 32 vCPUs (AMD EPYC).", "search for a reaction's path, with the learned potential OrbMol-v2 (57 atoms): 7,384 s on 32 vCPUs (Intel Xeon)."]}